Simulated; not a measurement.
{"formula": "NaRuF6", "space_group": "R-3", "property": "effective masses", "method": {"name": "r²SCAN without spin–orbit coupling or phonons, as the bare bands' conductivity masses, averaged over each edge's carriers at 300 K", "program": "The DFT code and BoltzTraP2 26.3.1"}, "notes": ["A carrier's mass is the harmonic mean over directions.", "The distance to the next band is the least at one k-point, among the states within 0.1 eV of the edge.", "The masses are averaged over magnetic domains.", "The moments are held in their order, which a real crystal may have lost at 300 K. Another order, even of nearly the same energy, can halve or double a heavy mass.", "Values are capped at 50 mₑ. A heavier mass is only rough, and the interpolation's noise can make it far too light.", "The remaining notes are on the crystal's structure and ground state.", "r²SCAN can choose the wrong magnetic order, or give one to a crystal that really has none."], "caution": "Some of these results are doubtful; see the notes after them.", "structure": {"cell": {"a": 5.233, "c": 14.731}, "sites": [["Na", "3a", 0, 0, 0], ["Ru", "3b", 0, 0, 0.5], ["F", "18f", -0.0119, 0.2843, 0.4264]], "relaxed_in": "r²SCAN", "starting_structure": "a guess, made by putting other elements into another crystal's structure, and relaxing or resizing it with learned potentials"}, "values": {"electron_mass_mₑ": 47, "electron_masses_by_direction_mₑ": {"in the ab plane": 44, "along c": "over 50"}, "electron_density_of_states_mass_mₑ": 30, "effective_density_of_conduction_states_at_300_K_per_cm3": 4.1e+21, "distance_to_the_next_conduction_band_of_its_spin_eV": 0.0, "hole_mass_mₑ": 15, "hole_masses_by_direction_mₑ": {"in the ab plane": 15, "along c": 16}, "hole_density_of_states_mass_mₑ": 12, "effective_density_of_valence_states_at_300_K_per_cm3": 1e+21, "distance_to_the_next_valence_band_of_its_spin_eV": 0.01}, "ground_state": {"method": "r²SCAN", "program": "dft", "energy_above_hull_meV_per_atom": 0, "magnetic_order": "antiferromagnetic"}, "notes_on_the_results": {"notes": ["Electrons: 44.4 mₑ in the ab plane and 52 along c, with a harmonic mean of 46.8. Their density-of-states mass, with all bands and valleys, is 29.9 mₑ. At the edge's own wavevector, the next band of its spin lies 0.08 eV higher. Among the states within 0.1 eV of the edge, that vertical distance falls to zero.", "The gap of these bands, 2.15 eV, is well under HSE06's, 3.80, so their edges may be other states than the real ones, or have other shapes.", "The magnetic cell is twice as large as the crystal's primitive cell. That folds the bands, so the next band can be the same one, brought from another wavevector.", "The remaining notes are on the crystal's structure and ground state.", "Without a U, the gap in r²SCAN of a compound with moments on an open d shell can be several times too narrow.", "The ground state leaves out spin–orbit coupling, which is strong on Ru, and can change or remove the moments, and with them the order and any gap."], "on_the_method": {"known_error": "We have no test on magnets or on bands as narrow as its electrons' and holes', whose masses depend strongly on the functional, and whose real carriers often hop as small polarons."}}, "run_times": {"this_property": ["r²SCAN single point with band energies, 4 runs (16 atoms, 200 k-points, spin-polarised): from 24 s (bands at 106 k-points) to 43 s (bands at 320 k-points) on 16 vCPUs (AMD EPYC), summing to 2.5 min.", "BoltzTraP2, band interpolation and Boltzmann transport (16 atoms, 12 bands, 362 irreducible k-points): 6 s on 4 vCPUs (Intel Xeon).", "Together these used 40 vCPU-minutes."]}}